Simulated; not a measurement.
{"formula": "BaSe2F10", "space_group": "C2/c", "property": "dielectric response", "method": {"name": "r²SCAN perturbation theory for the field, and r²SCAN+rVV10 finite displacements for the vibrations, at 0 K", "program": "dft", "known_error": "In our tests against measurements, in r²SCAN, electronic permittivities of main-group and closed-shell compounds were typically 4% too high (65 crystals), and static ones under 20 were 4% off (85, mostly measured at room temperature)."}, "notes": ["The indices and the reflectance, at normal incidence, hold well below the gap and above the vibrations, and the polarisability is by Clausius and Mossotti's relation. A single permittivity is a mean over directions, and the single index and the reflectance follow from the mean electronic permittivity. The principal indices are listed lowest first, and the birefringence is their spread.", "Tensors have x along a and y in the plane of a and b, and a Born tensor is that of the atom at its site's listed position, with a row for each direction of the field. An element's sites are numbered in the structure's order.", "The listed frequencies are harmonic, at Γ and transverse, with each degenerate set given once. Stability away from Γ wasn't calculated.", "The remaining notes are on the crystal's structure and ground state.", "The gap of a halide in r²SCAN+rVV10 is typically 25 to 35% too narrow, by our tests."], "structure": {"cell": {"a": 16.616, "b": 4.703, "c": 10.054, "beta": 112.97}, "sites": [["Ba", "4e", 0, 0.0431, 0.25], ["Se", "8f", 0.1563, 0.4237, 0.5705], ["F", "8f", 0.058, 0.2469, 0.5496], ["F", "8f", 0.0783, 0.4422, 0.8786], ["F", "8f", 0.112, 0.2989, 0.1521], ["F", "8f", 0.1699, 0.0979, 0.4744], ["F", "8f", 0.1985, 0.2433, 0.7399]], "relaxed_in": "r²SCAN+rVV10", "starting_structure": "a guess, made by putting other elements into another crystal's structure, and relaxing or resizing it with learned potentials"}, "values": {"static_permittivity": 7.62, "electronic_permittivity": 2.51, "ionic_permittivity": 5.11, "refractive_index": 1.59, "principal_refractive_indices": [1.531, 1.59, 1.634], "birefringence": 0.103, "reflectance_below_the_gap": 0.051, "electronic_polarisability_Å3_per_formula_unit": 14.5, "static_permittivity_tensor": [[5.56, 0, -0.19], [0, 7.5, 0], [-0.19, 0, 9.81]], "electronic_permittivity_tensor": [[2.35, 0, 0.04], [0, 2.53, 0], [0.04, 0, 2.66]], "born_charges_e": [{"site": "Ba", "mean": 2.83, "tensor": [[2.62, 0, -0.07], [0, 2.97, 0], [0.07, 0, 2.9]]}, {"site": "Se", "mean": 4.07, "tensor": [[3.22, -0.94, 0.15], [-0.71, 4.19, 0.02], [-0.08, 0.16, 4.81]]}, {"site": "F1", "mean": -0.92, "tensor": [[-1.23, -0.4, -0.01], [-0.4, -0.8, 0.01], [-0.04, -0.07, -0.72]]}, {"site": "F2", "mean": -1.29, "tensor": [[-0.72, -0.15, -0.42], [-0.2, -1.12, -0.6], [-0.61, -0.47, -2.04]]}, {"site": "F3", "mean": -1.15, "tensor": [[-1.27, -0.68, 0.43], [-0.94, -1.37, 0.56], [0.56, 0.49, -0.81]]}, {"site": "F4", "mean": -1.12, "tensor": [[-0.84, 0.51, 0.24], [0.23, -1.53, -0.59], [0.09, -0.69, -0.97]]}, {"site": "F5", "mean": -1.01, "tensor": [[-0.47, 0.19, -0.36], [-0.05, -0.85, 0.67], [0.04, 0.79, -1.72]]}], "infrared_active_frequencies_cm-1": [61, 80, 85, 89, 98, 102, 108, 109, 132, 134, 142, 156, 197, 203, 240, 243, 247, 248, 270, 290, 318, 325, 334, 371, 382, 402, 408, 414, 426, 478, 479, 486, 520, 582, 627, 632], "permittivity_that_each_adds": [0.2, 0.14, 0.26, 0.4, 0.02, 0.8, 0.29, 0.11, 0.23, 0.09, 0.09, 0.09, 0.01, 0.02, 0.0, 0.0, 0.01, 0.03, 0.0, 0.06, 0.1, 0.1, 0.75, 0.33, 0.1, 0.07, 0.03, 0.09, 0.26, 0.03, 0.0, 0.16, 0.15, 0.0, 0.01, 0.05], "other_optical_frequencies_cm-1": [34, 53, 69, 75, 77, 78, 88, 114, 116, 121, 130, 131, 140, 147, 148, 190, 205, 223, 236, 250, 258, 283, 288, 320, 333, 346, 389, 394, 398, 406, 414, 445, 459, 476, 479, 548, 557, 639, 650], "highest_polar_longitudinal_frequency_cm-1": 662}, "ground_state": {"method": "r²SCAN+rVV10", "program": "dft", "energy_above_hull_meV_per_atom": 0, "magnetic_order": "none"}, "notes_on_the_results": {"notes": ["Light that passes straight through the layers has indices of 1.590 and 1.605, which differ by 0.015.", "For a field straight across the layers the static permittivity is 6.08. Of the 5.11 that the ions add to the mean permittivity, 0.80 comes from the vibration at 102 cm⁻¹ (kinetic energy 55% Ba and 40% F) and 0.75 from that at 334 cm⁻¹ (65% F and 35% Se). The lowest vibration that adds 0.1 or more is at 61 cm⁻¹ (64% F, 26% Se and 10% Ba), and adds 0.20. The polar vibrations' mean frequency, weighted by what each adds and taken over inverse squares, is 126 cm⁻¹.", "The lowest optical vibration's kinetic energy is 39% Ba, 33% F and 28% Se, and the highest one's 81% F and 19% Se.", "The structure's symmetry forbids piezoelectricity."]}, "run_times": {"this_property": ["r²SCAN+rVV10 finite-difference Γ-point phonons with their ground state (26 atoms, 36 k-points): 4.8 min on 16 vCPUs (Intel Xeon).", "r²SCAN DFPT permittivity and Born charges with their ground state (26 atoms, 36 k-points, further k-points of its own for the field's response): 18 s on 16 vCPUs (AMD EPYC).", "Together these used 81 vCPU-minutes."]}}